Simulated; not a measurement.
{"material": "Pm-3m FeCo(110) on P-43m Cu₃TaSe₄(110)", "family": "metals on semiconductors and insulators", "design": {"substrate": "Cu3TaSe4", "film": "FeCo", "fit": 1}, "method": "One abrupt interface between two stoichiometric slabs in vacuum, at 0 K, with the film strained to the substrate. Indices are on the axes of each space group's standard setting. Each crystal was relaxed beforehand in r²SCAN+rVV10 in VASP. The learned potential PET-MAD ranked its faces and endings, and with D3 chose the arrangement, and but for magnetic metals and some other magnets set the film's thinning and inner displacements and each slab's far face, which DFT holds as they are. r²SCAN+rVV10 in our DFT code (PAW, 480 eV, dipole correction) relaxed up to 6 Å on each side of the interface, and the same atoms of each slab alone, for up to three pairs of endings. The values are those of the pair with the highest work of separation less the cost of its two cuts, which is the potential's less what the bare slabs gain in DFT. Band edges are those of the unstrained bulk crystals in HSE06, plus any spin–orbit shift from r²SCAN in VASP, lined up by the atoms' potentials in each slab's middle, and followed to the interface along any field there.", "check_against_measurements": {"summary": "The barriers were compared with published measurements on 249 pairs, whatever face was measured and with a pair's two barriers related by its measured gap, and were 0.45 eV off for electrons and 0.53 for holes (root mean square), with the largest misses on wide gaps. Their differences between two substrates under one metal beat predicting none, though for electrons only narrowly without the gaps of over 5 eV, but those between two metals on one substrate didn't: they were 0.44 eV off against 0.38, though 70% of those measured at 0.2 eV or more had the right sign. The works were compared with those of 62 pairs, mostly from liquid drops on ceramics or glass and then raised by 28% (the median by which the solid metals' calculated surface energies exceed their liquids' measured surface tensions), and were 0.76 J/m² too high on average, most of all on nitrides, SiC and diamond, and their differences were worse than predicting none (1.04 against 0.54 J/m²). The dipole is unchecked. Where two metals' barriers were calculated to differ by 0.65 eV or more, the measured difference was typically a third of that, so a ranking of metals is the calculation's, and may not hold in real contacts. The 25 electron barriers that were calculated at 0.6 eV or less, with 1.5 eV or more for holes, were 0.5 eV too low on average. About a fifth of the library was added after this comparison: most of its magnets, ordered alloys and semimetals, every crystal of over 24 atoms, and those with Pr, Nd or a noble gas. Eleven electron barriers with those metals, seven of them Cr's, were then 0.77 eV off, or 0.43 without Cr on BN, which was 2.2 eV too low. Three more were stopped unfinished.", "properties": {"electron barrier": {"bar": "missed, with an error in a change of substrate of 0.63 eV, against a bar of 0.40 and 1.31 for predicting no change", "least_change_taken_as_resolved": "0.65 eV"}, "hole barrier": {"bar": "missed, with an error in a change of substrate of 0.80 eV, against a bar of 0.40 and 1.71 for predicting no change", "least_change_taken_as_resolved": "0.8 eV"}}, "failed": {"a barrier's change between two metals on one substrate": "an error of 0.44 eV, against a bar of 0.40 and 0.38 for predicting no change", "work of separation": "an error in a change of 1.04 J/m², against a bar of 0.45 and 0.54 for predicting no change"}}, "known_limit": "Against measurements of liquid metals on crystals with a gap, this method's works of separation did worse than predicting no change. They are those of ideal, clean faces, and can be many times the measured ones, above all on diamond, SiC and nitrides.", "warnings": ["Nothing tests how far the two crystals would react in time, or whether this interface could be grown. Other faces, endings or oxygen contents can give very different values."], "caution": "Some of these results are doubtful; see the notes after them.", "substrate": {"formula": "Cu3TaSe4", "space_group": "P-43m", "lattice_lengths_A": [5.619, 5.619, 5.619], "face": "(110)", "cells_in_the_ending": 1, "outer_planes_before_relaxing": "CuSe, CuTaSe₂ at 2.0 Å (the cut goes through a plane of Cu₂Se₂, and leaves it partly filled, with CuSe)", "on_the_relaxed_bare_face": "each element's outermost atom lies at a depth of 0.0 Å for Se, 1.9 Å for Ta and 2.0 Å for Cu", "hse06_gap_eV": 2.39, "r2scan_rvv10_gap_without_spin_orbit_coupling_eV": 1.74, "spin_orbit_coupling_included": true, "bare_ionisation_energy_eV": 7.17, "bare_electron_affinity_eV": 4.78}, "film": {"formula": "FeCo", "space_group": "Pm-3m", "lattice_lengths_A": [2.828, 2.828, 2.828], "face": "(110)", "cells_in_the_ending": 1, "outer_planes_before_relaxing": "FeCo, FeCo at 2.0 Å", "on_the_relaxed_bare_face": "each element's outermost atom lies at a depth of 0.0 Å for Fe and 0.1 Å for Co", "note": "The lattice lengths are the unstrained crystal's, and the bare levels the strained film's.", "bare_work_function_eV": 5.03}, "fit": "4 cells of FeCo(110) on 1 of Cu₃TaSe₄(110), with [001] along [001], in 44.7 Å² and 88 atoms; the film is strained by −0.7% and −0.7% in the plane and +0.7% along its normal", "values": {"electron_barrier_eV": 1.2, "hole_barrier_eV": 1.2, "work_of_separation_J_per_m2": 1.69, "shortest_distance_across_A": 2.43, "interface_dipole_eV": -0.94}, "standard_errors": {}, "definitions": {"electron_barrier_eV": "The substrate's conduction edge less the Fermi level.", "hole_barrier_eV": "The Fermi level less the substrate's valence edge.", "work_of_separation_J_per_m2": "The energy to part the interface into two relaxed slabs, with the film still strained.", "shortest_distance_across_A": "The shortest distance between an atom of the substrate and one of the film.", "interface_dipole_eV": "How far joining raises the film's levels against the substrate's, from where a common vacuum level puts them."}, "search": ["the learned potential PET-MAD, with D3's dispersion, relaxed 32 placings, and has a work of separation of 2.12 J/m² for this one", "Cu₃TaSe₄ ends, before relaxing and in one cell of its face, in CuSe, CuTaSe₂ at 2.0 Å (the cut goes through a plane of Cu₂Se₂, and leaves it partly filled, with CuSe)", "FeCo ends, before relaxing and in one cell of its face, in FeCo, FeCo at 2.0 Å", "the potential has no spin, and was given Cr in place of Fe and Ni in place of Co", "in the search, ferromagnetic FeCo kept its bulk's structure throughout"], "other_endings": [], "bonding": "shortest distance across 2.43 Å (Co–Cu, the film's atom first); contacts within 1.17 times their covalent radii and 0.7 Å of both atoms' shortest: Co–Cu 6.7 per nm² at 2.43–2.61 Å, Co–Se 4.5 per nm² at 2.46–2.53 Å, Fe–Se 9.0 per nm² at 2.46–2.54 Å, Fe–Cu 9.0 per nm² at 2.58–3.06 Å, Co–Ta 4.5 per nm² at 2.59–2.61 Å, Fe–Ta 4.5 per nm² at 2.71–3.08 Å", "structure": {"cell_A": [[5.619, 0.0, 0.0], [0.0, 7.947, 0.0], [0.0, 0.0, 44.8]], "symbols": "Se Cu Cu Ta Se Se Se Cu Cu Se Cu Ta Se Se Se Cu Cu Se Cu Ta Se Se Se Cu Cu Se Cu Ta Se Se Se Cu Cu Se Cu Ta Se Se Cu Se Fe Co Fe Co Fe Co Fe Co Fe Co Fe Co Fe Co Fe Co Fe Co Fe Co Fe Co Fe Co Fe Co Fe Co Fe Co Fe Co Fe Co Fe Co Fe Co Fe Co Fe Co Fe Co Fe Co Fe Co", "substrate_atoms": 40, "positions_from_the_learned_potential_A": [[4.29, 4.2, 6.89], [3.06, 6.09, 7.39], [0.01, 4.0, 8.91], [2.81, 3.97, 8.85], [1.39, 6.02, 9.0], [1.41, 2.01, 8.84], [4.22, 0.0, 10.88], [2.75, 1.96, 10.86], [2.86, 5.93, 10.93], [4.2, 3.93, 10.87], [0.0, 0.0, 12.87], [2.81, 0.0, 12.87], [1.4, 2.0, 12.87], [1.4, 5.95, 12.87], [4.22, 3.97, 14.85], [2.81, 5.96, 14.86], [2.81, 1.99, 14.86], [4.22, 0.0, 14.87], [0.0, 3.97, 16.85], [2.81, 3.97, 16.85], [1.4, 5.97, 16.85], [1.4, 1.98, 16.85], [4.22, 0.0, 18.82], [2.81, 1.99, 18.83], [2.81, 5.96, 18.83], [4.22, 3.97, 18.84], [0.0, 0.0, 20.82], [2.81, 0.0, 20.82], [1.4, 2.0, 20.82], [1.4, 5.95, 20.82], [3.69, 3.9, 23.85], [2.8, 5.92, 22.84], [2.92, 2.05, 22.65], [4.21, 0.06, 22.81], [5.17, 4.36, 25.8], [2.36, 5.0, 25.74], [0.7, 5.88, 24.14], [0.96, 2.08, 25.94], [0.98, 7.47, 25.8], [3.74, 7.28, 25.95], [2.34, 0.68, 37.91], [3.75, 2.66, 37.91], [2.34, 2.66, 35.9], [3.75, 0.68, 35.9], [2.34, 0.68, 33.88], [3.75, 2.66, 33.88], [2.34, 2.66, 31.87], [3.75, 0.68, 31.87], [2.34, 0.68, 29.86], [3.75, 2.66, 29.86], [2.34, 2.66, 27.84], [3.75, 0.68, 27.84], [2.34, 4.65, 37.91], [3.75, 6.64, 37.91], [2.34, 6.64, 35.9], [3.75, 4.65, 35.9], [2.34, 4.65, 33.88], [3.75, 6.64, 33.88], [2.34, 6.64, 31.87], [3.75, 4.65, 31.87], [2.34, 4.65, 29.86], [3.75, 6.64, 29.86], [2.34, 6.64, 27.84], [3.75, 4.65, 27.84], [5.15, 0.68, 37.91], [0.94, 2.66, 37.91], [5.15, 2.66, 35.9], [0.94, 0.68, 35.9], [5.15, 0.68, 33.88], [0.94, 2.66, 33.88], [5.15, 2.66, 31.87], [0.94, 0.68, 31.87], [5.15, 0.68, 29.86], [0.94, 2.66, 29.86], [5.15, 2.66, 27.84], [0.94, 0.68, 27.84], [5.15, 4.65, 37.91], [0.94, 6.64, 37.91], [5.15, 6.64, 35.9], [0.94, 4.65, 35.9], [5.15, 4.65, 33.88], [0.94, 6.64, 33.88], [5.15, 6.64, 31.87], [0.94, 4.65, 31.87], [5.15, 4.65, 29.86], [0.94, 6.64, 29.86], [5.15, 6.64, 27.84], [0.94, 4.65, 27.84]], "relaxed_positions_A": [[4.29, 4.2, 6.89], [3.06, 6.09, 7.39], [0.01, 4.0, 8.91], [2.81, 3.97, 8.85], [1.39, 6.02, 9.0], [1.41, 2.01, 8.84], [4.22, 0.0, 10.88], [2.75, 1.96, 10.86], [2.86, 5.93, 10.93], [4.2, 3.93, 10.87], [0.0, 0.0, 12.87], [2.81, 0.0, 12.87], [1.4, 2.0, 12.87], [1.4, 5.95, 12.87], [4.22, 3.97, 14.85], [2.81, 5.96, 14.86], [2.81, 1.99, 14.86], [4.22, 0.0, 14.87], [0.0, 3.97, 16.85], [2.81, 3.97, 16.85], [1.4, 5.97, 16.85], [1.4, 1.98, 16.85], [4.22, 0.0, 18.82], [2.81, 1.99, 18.83], [2.81, 5.96, 18.83], [4.22, 3.97, 18.84], [0.0, 0.0, 20.82], [2.81, 0.0, 20.82], [1.4, 2.0, 20.82], [1.4, 5.95, 20.82], [3.7, 3.91, 23.84], [2.79, 5.93, 22.84], [2.9, 2.04, 22.69], [4.2, 0.05, 22.8], [5.2, 4.28, 25.81], [2.4, 4.99, 25.79], [0.72, 5.88, 24.2], [1.01, 2.09, 25.87], [1.02, 7.49, 25.85], [3.68, 7.28, 25.93], [2.34, 0.68, 37.92], [3.75, 2.66, 37.92], [2.34, 2.66, 35.91], [3.75, 0.68, 35.91], [2.34, 0.68, 33.9], [3.75, 2.66, 33.9], [2.34, 2.66, 31.89], [3.75, 0.68, 31.91], [2.35, 0.68, 29.89], [3.75, 2.67, 29.89], [2.41, 2.67, 27.81], [3.75, 0.68, 27.99], [2.34, 4.65, 37.92], [3.75, 6.64, 37.92], [2.34, 6.64, 35.91], [3.75, 4.65, 35.91], [2.34, 4.65, 33.9], [3.75, 6.64, 33.9], [2.35, 6.64, 31.89], [3.75, 4.65, 31.9], [2.34, 4.65, 29.9], [3.76, 6.63, 29.9], [2.32, 6.66, 27.92], [3.77, 4.63, 27.96], [5.15, 0.68, 37.92], [0.94, 2.66, 37.92], [5.15, 2.66, 35.91], [0.94, 0.68, 35.91], [5.15, 0.68, 33.9], [0.94, 2.66, 33.9], [5.16, 2.66, 31.89], [0.94, 0.68, 31.9], [5.15, 0.68, 29.88], [0.94, 2.67, 29.88], [5.11, 2.67, 27.83], [0.93, 0.71, 27.98], [5.15, 4.65, 37.92], [0.94, 6.64, 37.92], [5.15, 6.64, 35.91], [0.94, 4.65, 35.91], [5.15, 4.65, 33.9], [0.94, 6.64, 33.9], [5.15, 6.64, 31.9], [0.94, 4.65, 31.9], [5.16, 4.65, 29.91], [0.93, 6.63, 29.9], [5.18, 6.61, 27.79], [0.96, 4.67, 27.93]], "largest_force_eV_per_A": 0.07}, "notes_on_the_results": {"warnings": ["Cu₃TaSe₄'s bare levels, and so the dipole, are those of its partly filled plane, and may be far from a real surface's. So may the line-up, where the crystals hardly bond.", "The joined cell has rearranged, moving an atom of Se in Cu₃TaSe₄ by 3.5 Å, and another search could end elsewhere.", "Alone, the slab of Cu₃TaSe₄ has rearranged, moving an atom of Cu by 3.9 Å, much as in the joined cell. Its bare levels are that slab's, and the work is measured against it."]}, "run_times": ["structure search with the learned potential PET-MAD and D3 (88 atoms): 133 s on 16 vCPUs (AMD EPYC).", "r²SCAN+rVV10 potentials and edges of a bulk crystal in our DFT code (8 atoms): 5 s on 16 vCPUs (AMD EPYC).", "HSE06 band edges of a bulk crystal in our DFT code (8 atoms): 12 s on 16 vCPUs (AMD EPYC).", "r²SCAN+rVV10 relaxation of a slab in our DFT code, 3 runs (40 to 88 atoms): 94 to 1,735 s each on 16 vCPUs (AMD EPYC).", "r²SCAN+rVV10 single point of a slab in our DFT code, 3 runs (40 to 88 atoms): 51 to 1,049 s each on 16 vCPUs (AMD EPYC, Intel Xeon)."]}